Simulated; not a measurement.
{"series": "added H (2/3 for each (1×1) cell), on bare (10-10) faces of the class: nitride", "what_changes": "the material, and with it the slab's cell and thickness", "about": "These values are gathered from the members' own records, and the series may have further members that aren't given here. A pair of members is compared in the methods that have both. The methods disagree on it if two put it in opposite orders, each by more than any stated margin, and it's otherwise too close to tell if one is within that margin. Signs are counted likewise. A percentage is null where the mean size is within the margin. Agreement between methods doesn't show that they're right.", "quantities": [{"quantity": "the mean energy of 1/2 H₂(g) → H(surface), in eV", "methods_and_checks": ["r²SCAN+rVV10, on the lowest structures that a search on learned potentials and DFT's relaxations found. A mean or a change counts from the starting surface. RPBE, rev-vdW-DF2 and HSE06 are single points on the r²SCAN+rVV10 structures and lattice, and of those only rev-vdW-DF2 has dispersion. The cell keeps the untreated lattice, so a modified layer can be strained. Energies have no zero-point, thermal or spin–orbit terms, and none is a barrier. These values haven't been checked against measurements."], "members": [{"member": "bare AlN(10-10), at 4.3 per nm²", "note": "The added atoms lie on the surface, and break none of its back bonds.", "r²SCAN+rVV10": -0.94, "RPBE": -0.78, "rev-vdW-DF2": -0.87, "HSE06": -0.94}, {"member": "bare GaN(10-10), at 4.1 per nm²", "note": "The added atoms lie on the surface, and break none of its back bonds.", "r²SCAN+rVV10": -1.01, "RPBE": -0.83, "rev-vdW-DF2": -0.92, "HSE06": -1.01}], "agreement": {"margin": 0.03, "all methods": {"on_each_member's_sign": {"agree": 2, "disagree": 0}, "on_each_pair's_order": {"agree": 1, "disagree": 0}}, "RPBE against r²SCAN+rVV10": {"on_each_member's_sign": {"agree": 2, "disagree": 0}, "on_each_pair's_order": {"agree": 1, "disagree": 0}, "mean_difference": 0.17, "mean_absolute_difference_as_percent_of_the_mean_size": 17.4, "mean_absolute_difference_in_changes_between_members_as_percent_of_their_mean_size": 28.6}, "rev-vdW-DF2 against r²SCAN+rVV10": {"on_each_member's_sign": {"agree": 2, "disagree": 0}, "on_each_pair's_order": {"agree": 1, "disagree": 0}, "mean_difference": 0.08, "mean_absolute_difference_as_percent_of_the_mean_size": 8.2, "mean_absolute_difference_in_changes_between_members_as_percent_of_their_mean_size": 28.6}, "HSE06 against r²SCAN+rVV10": {"on_each_member's_sign": {"agree": 2, "disagree": 0}, "on_each_pair's_order": {"agree": 1, "disagree": 0}, "mean_difference": 0.0, "mean_absolute_difference_as_percent_of_the_mean_size": 0.0, "mean_absolute_difference_in_changes_between_members_as_percent_of_their_mean_size": 0.0}}}, {"quantity": "the rise of the vacuum level over the slab's inside, in eV", "methods_and_checks": ["r²SCAN+rVV10, on the lowest structures that a search on learned potentials and DFT's relaxations found. A mean or a change counts from the starting surface. RPBE, rev-vdW-DF2 and HSE06 are single points on the r²SCAN+rVV10 structures and lattice, and of those only rev-vdW-DF2 has dispersion. The cell keeps the untreated lattice, so a modified layer can be strained. Energies have no zero-point, thermal or spin–orbit terms, and none is a barrier. These values haven't been checked against measurements."], "members": [{"member": "bare AlN(10-10), at 4.3 per nm²", "r²SCAN+rVV10": 0.42, "RPBE": 0.42, "rev-vdW-DF2": 0.37, "HSE06": 0.45}, {"member": "bare GaN(10-10), at 4.1 per nm²", "r²SCAN+rVV10": -0.05, "RPBE": -0.02, "rev-vdW-DF2": -0.09, "HSE06": 0.0}], "agreement": {"margin": 0.03, "all methods": {"on_each_member's_sign": {"agree": 1, "disagree": 0, "too_close_to_tell": 1}, "on_each_pair's_order": {"agree": 1, "disagree": 0}}, "RPBE against r²SCAN+rVV10": {"on_each_member's_sign": {"agree": 1, "disagree": 0, "too_close_to_tell": 1}, "on_each_pair's_order": {"agree": 1, "disagree": 0}, "mean_difference": 0.015, "mean_absolute_difference_as_percent_of_the_mean_size": 6.4, "mean_absolute_difference_in_changes_between_members_as_percent_of_their_mean_size": 6.4}, "rev-vdW-DF2 against r²SCAN+rVV10": {"on_each_member's_sign": {"agree": 2, "disagree": 0}, "on_each_pair's_order": {"agree": 1, "disagree": 0}, "mean_difference": -0.045, "mean_absolute_difference_as_percent_of_the_mean_size": 19.1, "mean_absolute_difference_in_changes_between_members_as_percent_of_their_mean_size": 2.1}, "HSE06 against r²SCAN+rVV10": {"on_each_member's_sign": {"agree": 1, "disagree": 0, "too_close_to_tell": 1}, "on_each_pair's_order": {"agree": 1, "disagree": 0}, "mean_difference": 0.04, "mean_absolute_difference_as_percent_of_the_mean_size": 17.0, "mean_absolute_difference_in_changes_between_members_as_percent_of_their_mean_size": 4.3}}}]}